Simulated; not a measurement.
{"series": "Pairs of N on a site of O with a defect on a site of O in rutile SnO2, at the charge +2", "what_changes": "the partner", "about": "These values are gathered from the members' own records, and the series may have further members that aren't given here. A pair of members is compared in the methods that have both. The methods disagree on it if two put it in opposite orders, each by more than any stated margin, and it's otherwise too close to tell if one is within that margin. Signs are counted likewise. A percentage is null where the mean size is within the margin. Agreement between methods doesn't show that they're right.", "quantities": [{"quantity": "the relaxation volume with the Fermi level tied to the conduction band's edge, in Å³", "methods_and_checks": ["Plane-wave PAW DFT, from supercells' stresses, with each method on its own lattice. Against measurements, and as a share of their mean size, HSE06 missed the volumes of 12 dopants in Si, Ge, GaAs and diamond by 20% on average, the pressure shifts of 16 levels in Si, Ge, GaAs and InP by 19%, and the traceless dipoles of 6 defects in Si and diamond by 26%, with every clear sign right. Most of those levels' shifts are largely the band's own. No other host was checked, and so no oxide or nitride."], "members": [{"member": "N on a site of O", "HSE06": 23.7, "DD-r²SCAN": 22.8, "r²SCAN": 23.0}, {"member": "a vacancy of O", "HSE06": 21.6, "DD-r²SCAN": 20.9, "r²SCAN": 20.9}], "agreement": {"margin": 0.7, "all methods": {"on_each_member's_sign": {"agree": 2, "disagree": 0}, "on_each_pair's_order": {"agree": 1, "disagree": 0}}, "DD-r²SCAN against HSE06": {"on_each_member's_sign": {"agree": 2, "disagree": 0}, "on_each_pair's_order": {"agree": 1, "disagree": 0}, "mean_difference": -0.8, "mean_absolute_difference_as_percent_of_the_mean_size": 3.5, "mean_absolute_difference_in_changes_between_members_as_percent_of_their_mean_size": 9.5}, "r²SCAN against HSE06": {"on_each_member's_sign": {"agree": 2, "disagree": 0}, "on_each_pair's_order": {"agree": 1, "disagree": 0}, "mean_difference": -0.7, "mean_absolute_difference_as_percent_of_the_mean_size": 3.1, "mean_absolute_difference_in_changes_between_members_as_percent_of_their_mean_size": 0.0}}}]}